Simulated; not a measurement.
{"formula": "La3ScS6", "space_group": "Pnnm", "property": "effective masses", "method": {"name": "r²SCAN without spin–orbit coupling or phonons, as the bare bands' conductivity masses, averaged over each edge's carriers at 300 K", "program": "The DFT code and BoltzTraP2 26.3.1", "known_error": "In our tests against HSE06 with spin–orbit coupling, r²SCAN's mean masses were 8% off for the electrons of 12 semiconductors and 13% off for the holes of nine, which were mostly too light."}, "notes": ["A carrier's mass is the harmonic mean over directions.", "The distance to the next band is the least at one k-point, among the states within 0.1 eV of the edge."], "caution": "The crystal's structure or ground state is in some doubt; see the notes after the results.", "structure": {"cell": {"a": 14.071, "b": 16.805, "c": 4.009}, "sites": [["La", "4g", 0.2466, 0.1012, 0], ["La", "4g", 0.3177, 0.8511, 0], ["La", "4g", 0.453, 0.2834, 0], ["Sc", "2a", 0, 0, 0], ["Sc", "2c", 0, 0.5, 0], ["S", "4g", 0.1046, 0.2468, 0], ["S", "4g", 0.1221, 0.894, 0], ["S", "4g", 0.1818, 0.4794, 0], ["S", "4g", 0.1851, 0.7111, 0], ["S", "4g", 0.4118, 0.5741, 0], ["S", "4g", 0.4791, 0.1008, 0]], "relaxed_in": "r²SCAN", "starting_structure": "a guess, made by putting other elements into another crystal's structure, and relaxing or resizing it with learned potentials"}, "values": {"electron_mass_mₑ": 0.56, "electron_masses_by_direction_mₑ": {"along c": 0.4, "along b": 0.68, "along a": 0.71}, "electron_density_of_states_mass_mₑ": 0.56, "effective_density_of_conduction_states_at_300_K_per_cm3": 1e+19, "conduction_bottom_at": "Γ", "distance_to_the_next_conduction_band_eV": 0.2, "hole_mass_mₑ": 0.66, "hole_masses_by_direction_mₑ": {"along b": 0.35, "along c": 1.1, "along a": 1.4}, "hole_density_of_states_mass_mₑ": 0.74, "effective_density_of_valence_states_at_300_K_per_cm3": 1.6e+19, "valence_top_at": "Γ", "distance_to_the_next_valence_band_eV": 0.07}, "ground_state": {"method": "r²SCAN", "program": "dft", "energy_above_hull_meV_per_atom": 2, "magnetic_order": "none"}, "notes_on_the_results": {"notes": ["The remaining notes are on the crystal's structure and ground state.", "Learned potentials relaxed some other structures of this formula and put them higher, and DFT didn't calculate them, so one may still be lower.", "At its size, the gap in r²SCAN is typically 20 to 40% too narrow, by our tests, and can be under half the real one."]}, "run_times": {"this_property": ["r²SCAN single point with band energies, 6 runs (40 atoms, 28 k-points): from 31 s (bands at 22 k-points) to 2.1 min (bands at 320 k-points) on 16 vCPUs (AMD EPYC), summing to 8.5 min.", "BoltzTraP2, band interpolation and Boltzmann transport (40 atoms, 7 bands, 323 irreducible k-points): 8 s on 4 vCPUs (AMD EPYC).", "Together these used 2.3 vCPU-hours."]}}